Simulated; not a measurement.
{"material": "Fd-3m ScNi₂(111) on P4/nmm LaCuOSe(101)", "family": "metals on semiconductors and insulators", "design": {"substrate": "LaCuOSe", "film": "ScNi2", "fit": 1}, "method": "One abrupt interface between two stoichiometric slabs in vacuum, at 0 K, with the film strained to the substrate. Indices are on the axes of each space group's standard setting. Each crystal was relaxed beforehand in r²SCAN+rVV10 in VASP. The learned potential PET-MAD ranked its faces and endings, and with D3 chose the arrangement, and but for magnetic metals and some other magnets set the film's thinning and inner displacements and each slab's far face, which DFT holds as they are. r²SCAN+rVV10 in our DFT code (PAW, 480 eV, dipole correction) relaxed up to 6 Å on each side of the interface, and the same atoms of each slab alone, for up to three pairs of endings. The values are those of the pair with the highest work of separation less the cost of its two cuts, which is the potential's less what the bare slabs gain in DFT. Band edges are those of the unstrained bulk crystals in HSE06, plus any spin–orbit shift from r²SCAN in VASP, lined up by the atoms' potentials in each slab's middle, and followed to the interface along any field there.", "check_against_measurements": {"summary": "The barriers were compared with published measurements on 249 pairs, whatever face was measured and with a pair's two barriers related by its measured gap, and were 0.45 eV off for electrons and 0.53 for holes (root mean square), with the largest misses on wide gaps. Their differences between two substrates under one metal beat predicting none, though for electrons only narrowly without the gaps of over 5 eV, but those between two metals on one substrate didn't: they were 0.44 eV off against 0.38, though 70% of those measured at 0.2 eV or more had the right sign. The works were compared with those of 62 pairs, mostly from liquid drops on ceramics or glass and then raised by 28% (the median by which the solid metals' calculated surface energies exceed their liquids' measured surface tensions), and were 0.76 J/m² too high on average, most of all on nitrides, SiC and diamond, and their differences were worse than predicting none (1.04 against 0.54 J/m²). The dipole is unchecked. Where two metals' barriers were calculated to differ by 0.65 eV or more, the measured difference was typically a third of that, so a ranking of metals is the calculation's, and may not hold in real contacts. The 25 electron barriers that were calculated at 0.6 eV or less, with 1.5 eV or more for holes, were 0.5 eV too low on average. About a fifth of the library was added after this comparison: most of its magnets, ordered alloys and semimetals, every crystal of over 24 atoms, and those with Pr, Nd or a noble gas. Eleven electron barriers with those metals, seven of them Cr's, were then 0.77 eV off, or 0.43 without Cr on BN, which was 2.2 eV too low. Three more were stopped unfinished.", "properties": {"electron barrier": {"bar": "missed, with an error in a change of substrate of 0.63 eV, against a bar of 0.40 and 1.31 for predicting no change", "least_change_taken_as_resolved": "0.65 eV"}, "hole barrier": {"bar": "missed, with an error in a change of substrate of 0.80 eV, against a bar of 0.40 and 1.71 for predicting no change", "least_change_taken_as_resolved": "0.8 eV"}}, "failed": {"a barrier's change between two metals on one substrate": "an error of 0.44 eV, against a bar of 0.40 and 0.38 for predicting no change", "work of separation": "an error in a change of 1.04 J/m², against a bar of 0.45 and 0.54 for predicting no change"}}, "known_limit": "Against measurements of liquid metals on crystals with a gap, this method's works of separation did worse than predicting no change. They are those of ideal, clean faces, and can be many times the measured ones, above all on diamond, SiC and nitrides.", "warnings": ["Nothing tests how far the two crystals would react in time, or whether this interface could be grown. Other faces, endings or oxygen contents can give very different values."], "caution": "Some of these results are doubtful; see the notes after them.", "substrate": {"formula": "LaCuOSe", "space_group": "P4/nmm", "lattice_lengths_A": [4.043, 4.043, 8.748], "face": "(101)", "cells_in_the_ending": 1, "outer_planes_before_relaxing": "La, CuO at 0.5 Å, Se at 1.1 Å, Se at 1.7 Å", "on_the_relaxed_bare_face": "each element's outermost atom lies at a depth of 0.0 Å for La, 0.2 Å for O, 0.8 Å for Se and 1.0 Å for Cu", "hse06_gap_eV": 2.62, "r2scan_rvv10_gap_without_spin_orbit_coupling_eV": 1.82, "spin_orbit_coupling_included": true, "bare_ionisation_energy_eV": 3.29, "bare_electron_affinity_eV": 0.67}, "film": {"formula": "ScNi2", "space_group": "Fd-3m", "lattice_lengths_A": [6.838, 6.838, 6.838], "face": "(111)", "cells_in_the_ending": 1, "outer_planes_before_relaxing": "Sc, Ni₃ at 1.5 Å, Sc at 3.0 Å", "on_the_relaxed_bare_face": "each element's outermost atom lies at a depth of 0.0 Å for Sc and 1.3 Å for Ni", "note": "The lattice lengths are the unstrained crystal's, and the bare levels the strained film's.", "bare_work_function_eV": 2.71}, "fit": "4 cells of ScNi₂(111) on 2 of LaCuOSe(101), with [1-21] along [010], in 77.9 Å² and 152 atoms; the film is strained by −0.3% and −3.5% in the plane and +1.5% along its normal", "values": {"electron_barrier_eV": 1.51, "hole_barrier_eV": 1.12, "work_of_separation_J_per_m2": 2.34, "shortest_distance_across_A": 1.96, "interface_dipole_eV": 0.53}, "standard_errors": {}, "definitions": {"electron_barrier_eV": "The substrate's conduction edge less the Fermi level.", "hole_barrier_eV": "The Fermi level less the substrate's valence edge.", "work_of_separation_J_per_m2": "The energy to part the interface into two relaxed slabs, with the film still strained.", "shortest_distance_across_A": "The shortest distance between an atom of the substrate and one of the film.", "interface_dipole_eV": "How far joining raises the film's levels against the substrate's, from where a common vacuum level puts them."}, "search": ["the learned potential PET-MAD, with D3's dispersion, relaxed 48 placings of 6 pairs of endings, and has a work of separation of 2.59 J/m² for this one", "LaCuOSe ends, before relaxing and in one cell of its face, in La, CuO at 0.5 Å, Se at 1.1 Å, Se at 1.7 Å", "ScNi₂ ends, before relaxing and in one cell of its face, in Sc, Ni₃ at 1.5 Å, Sc at 3.0 Å"], "other_endings": ["in the same DFT with LaCuOSe ending in Se, CuO at 0.6 Å, La at 1.1 Å, La at 1.9 Å and ScNi₂ ending in Sc, Ni at 0.5 Å, Sc at 1.0 Å, Ni₃ at 2.5 Å, which ranks 0.23 J/m² behind: electron barrier 0.77 eV, hole barrier 1.85 eV, dipole +0.50 eV and work of separation 1.97 J/m², with a bare ionisation energy of 5.06 eV for LaCuOSe, a bare work function of 3.70 eV for ScNi₂ and Sc–O nearest across (its joined cell's furthest atom, of Cu, moved 3.17 Å; less sure, for a rearranged joined cell and the start of a reaction or of mixing)", "in the same DFT with LaCuOSe ending in Se, CuO at 0.6 Å, La at 1.1 Å, La at 1.9 Å and ScNi₂ ending in Ni₃, Sc at 1.5 Å, Ni at 2.0 Å, Sc at 2.5 Å, which ranks 0.43 J/m² behind: electron barrier 1.56 eV, hole barrier 1.07 eV, dipole +0.84 eV and work of separation 1.76 J/m², with a bare ionisation energy of 5.06 eV for LaCuOSe, a bare work function of 4.83 eV for ScNi₂ and Ni–O nearest across (its joined cell's furthest atom, of Cu, moved 1.60 Å; less sure, for a rearranged joined cell and the start of a reaction or of mixing)"], "bonding": "shortest distance across 1.96 Å (Sc–O, the film's atom first); contacts within 1.17 times their covalent radii and 0.7 Å of both atoms' shortest: Sc–O 2.6 per nm² at 1.96–1.97 Å, Ni–Cu 7.7 per nm² at 2.36–2.55 Å, Sc–Se 2.6 per nm² at 2.58–2.59 Å, Sc–Cu 6.4 per nm² at 2.81–2.98 Å, Ni–La 7.7 per nm² at 2.98–3.42 Å", "structure": {"cell_A": [[8.085, 0.0, 0.0], [0.0, 9.637, 0.0], [0.0, 0.0, 43.2]], "symbols": "La Cu O Se Se Cu O La La Cu O Se Se Cu O La La Cu O Se Se Cu O La La Cu O Se Se Cu O La La Cu O Se Se Cu O La La Cu O Se Se Cu O La La Cu O Se Se Cu O La La Cu O Se Se Cu O La La Cu O Se Se Cu O La La Cu O Se Se Cu O La Ni Sc Ni Ni Ni Sc Ni Sc Ni Ni Ni Sc Ni Sc Ni Ni Ni Sc Ni Sc Ni Ni Ni Sc Ni Sc Ni Ni Ni Sc Ni Sc Ni Ni Ni Sc Ni Sc Ni Ni Ni Sc Ni Sc Ni Ni Ni Sc Ni Sc Ni Ni Ni Sc Ni Sc Ni Ni Ni Sc Ni Sc Ni Ni Ni Sc Ni Sc Ni Ni Ni Sc", "substrate_atoms": 80, "positions_from_the_learned_potential_A": [[0.0, 8.89, 6.7], [0.01, 2.87, 7.63], [2.02, 7.92, 6.95], [2.03, 1.63, 7.44], [0.0, 5.17, 8.19], [2.03, 3.9, 8.94], [0.0, 8.55, 8.87], [2.02, 7.36, 9.33], [8.09, 0.87, 10.23], [0.01, 4.59, 10.62], [2.02, 9.37, 10.69], [2.03, 3.22, 11.31], [0.0, 6.73, 11.91], [2.02, 5.4, 12.53], [0.0, 0.58, 12.53], [2.02, 9.09, 13.05], [0.0, 2.55, 13.84], [0.0, 6.25, 14.36], [2.02, 1.43, 14.36], [2.02, 4.91, 14.98], [0.0, 8.43, 15.58], [2.02, 7.09, 16.2], [0.0, 2.27, 16.2], [2.02, 1.15, 16.72], [0.0, 4.24, 17.51], [0.0, 7.94, 18.03], [2.02, 3.12, 18.03], [2.02, 6.61, 18.65], [8.08, 0.4, 19.37], [2.03, 8.79, 19.89], [8.08, 4.0, 19.86], [2.0, 2.83, 20.34], [8.08, 5.94, 21.21], [8.07, 9.35, 22.74], [2.02, 4.81, 21.69], [2.13, 8.24, 22.45], [8.08, 2.16, 22.77], [1.55, 8.96, 24.65], [8.08, 5.52, 23.61], [2.05, 4.27, 24.0], [4.05, 8.89, 6.7], [4.05, 2.87, 7.63], [6.07, 7.92, 6.95], [6.07, 1.63, 7.44], [4.05, 5.17, 8.19], [6.07, 3.9, 8.94], [4.05, 8.55, 8.87], [6.06, 7.36, 9.33], [4.04, 0.87, 10.23], [4.05, 4.59, 10.62], [6.07, 9.37, 10.69], [6.07, 3.22, 11.31], [4.04, 6.73, 11.91], [6.06, 5.4, 12.53], [4.04, 0.58, 12.53], [6.06, 9.09, 13.05], [4.04, 2.55, 13.84], [4.04, 6.25, 14.36], [6.06, 1.43, 14.36], [6.06, 4.91, 14.98], [4.04, 8.43, 15.58], [6.06, 7.09, 16.2], [4.04, 2.27, 16.2], [6.06, 1.15, 16.72], [4.04, 4.24, 17.51], [4.04, 7.94, 18.03], [6.06, 3.12, 18.03], [6.06, 6.61, 18.65], [4.04, 0.47, 19.25], [6.05, 8.79, 19.92], [4.04, 3.97, 19.85], [6.08, 2.83, 20.34], [4.03, 5.9, 21.14], [4.04, 9.57, 21.67], [6.06, 4.81, 21.68], [5.93, 8.22, 22.46], [4.04, 2.18, 22.73], [6.49, 8.96, 24.66], [4.04, 5.55, 23.61], [6.02, 4.27, 23.97], [6.82, 9.01, 36.5], [5.47, 1.78, 36.15], [7.48, 7.81, 34.6], [7.48, 0.58, 34.6], [5.46, 9.0, 34.6], [5.46, 1.78, 33.16], [4.1, 9.01, 32.63], [6.78, 9.01, 32.14], [4.75, 2.99, 30.65], [4.75, 0.57, 30.66], [6.78, 1.78, 30.67], [6.72, 9.0, 29.16], [5.45, 1.76, 28.7], [4.01, 9.0, 27.92], [6.01, 0.58, 26.67], [5.98, 7.78, 26.66], [8.05, 8.99, 26.63], [4.01, 0.76, 24.88], [6.82, 4.19, 36.5], [5.47, 6.6, 36.15], [7.48, 2.99, 34.6], [7.48, 5.39, 34.6], [5.46, 4.19, 34.6], [5.46, 6.6, 33.16], [4.1, 4.19, 32.63], [6.78, 4.19, 32.14], [4.75, 7.8, 30.66], [4.75, 5.39, 30.65], [6.78, 6.6, 30.67], [6.73, 4.19, 29.17], [5.45, 6.61, 28.7], [4.02, 4.21, 27.91], [6.12, 5.42, 26.71], [6.11, 2.96, 26.72], [8.06, 4.16, 26.65], [4.0, 7.24, 24.58], [2.78, 1.78, 36.5], [1.43, 4.19, 36.15], [3.44, 0.58, 34.6], [3.43, 2.98, 34.6], [1.41, 1.78, 34.6], [1.41, 4.19, 33.16], [0.05, 1.78, 32.63], [2.74, 1.78, 32.14], [0.71, 5.39, 30.64], [0.71, 2.99, 30.64], [2.74, 4.19, 30.63], [2.74, 1.78, 29.21], [1.36, 4.19, 28.64], [0.01, 1.78, 28.18], [1.95, 2.94, 26.68], [2.01, 0.59, 26.67], [4.0, 1.9, 26.89], [8.06, 1.57, 25.27], [2.78, 6.6, 36.5], [1.43, 9.01, 36.15], [3.44, 5.4, 34.6], [3.43, 7.8, 34.6], [1.41, 6.59, 34.6], [1.41, 9.01, 33.16], [0.05, 6.6, 32.63], [2.74, 6.6, 32.14], [0.71, 0.57, 30.65], [0.71, 7.8, 30.65], [2.73, 9.01, 30.63], [2.73, 6.6, 29.21], [1.34, 9.0, 28.65], [0.01, 6.6, 28.13], [2.03, 7.77, 26.66], [1.94, 5.44, 26.68], [3.99, 6.52, 26.9], [8.06, 6.71, 25.17]], "relaxed_positions_A": [[0.0, 8.89, 6.7], [0.01, 2.87, 7.63], [2.02, 7.92, 6.95], [2.03, 1.63, 7.44], [0.0, 5.17, 8.19], [2.03, 3.9, 8.94], [0.0, 8.55, 8.87], [2.02, 7.36, 9.33], [8.09, 0.87, 10.23], [0.01, 4.59, 10.62], [2.02, 9.37, 10.69], [2.03, 3.22, 11.31], [0.0, 6.73, 11.91], [2.02, 5.4, 12.53], [0.0, 0.58, 12.53], [2.02, 9.09, 13.05], [0.0, 2.55, 13.84], [0.0, 6.25, 14.36], [2.02, 1.43, 14.36], [2.02, 4.91, 14.98], [0.0, 8.43, 15.58], [2.02, 7.09, 16.2], [0.0, 2.27, 16.2], [2.02, 1.15, 16.72], [0.0, 4.24, 17.51], [0.0, 7.94, 18.03], [2.02, 3.12, 18.03], [2.02, 6.61, 18.65], [8.08, 0.42, 19.31], [2.04, 8.8, 19.87], [8.08, 4.01, 19.87], [2.0, 2.83, 20.35], [8.08, 5.94, 21.23], [8.06, 9.37, 22.89], [2.01, 4.81, 21.72], [2.11, 8.25, 22.41], [8.07, 2.17, 22.77], [1.59, 8.94, 24.67], [8.07, 5.52, 23.65], [2.05, 4.27, 24.01], [4.05, 8.89, 6.7], [4.05, 2.87, 7.63], [6.07, 7.92, 6.95], [6.07, 1.63, 7.44], [4.05, 5.17, 8.19], [6.07, 3.9, 8.94], [4.05, 8.55, 8.87], [6.06, 7.36, 9.33], [4.04, 0.87, 10.23], [4.05, 4.59, 10.62], [6.07, 9.37, 10.69], [6.07, 3.22, 11.31], [4.04, 6.73, 11.91], [6.06, 5.4, 12.53], [4.04, 0.58, 12.53], [6.06, 9.09, 13.05], [4.04, 2.55, 13.84], [4.04, 6.25, 14.36], [6.06, 1.43, 14.36], [6.06, 4.91, 14.98], [4.04, 8.43, 15.58], [6.06, 7.09, 16.2], [4.04, 2.27, 16.2], [6.06, 1.15, 16.72], [4.04, 4.24, 17.51], [4.04, 7.94, 18.03], [6.06, 3.12, 18.03], [6.06, 6.61, 18.65], [4.04, 0.48, 19.23], [6.04, 8.8, 19.87], [4.04, 3.98, 19.86], [6.08, 2.82, 20.35], [4.03, 5.91, 21.16], [4.03, 9.58, 21.64], [6.06, 4.81, 21.71], [5.95, 8.24, 22.41], [4.04, 2.17, 22.73], [6.44, 8.95, 24.67], [4.04, 5.56, 23.65], [6.01, 4.27, 23.99], [6.84, 9.01, 36.55], [5.49, 1.77, 36.2], [7.5, 7.8, 34.65], [7.49, 0.57, 34.65], [5.47, 9.0, 34.65], [5.47, 1.77, 33.22], [4.11, 9.0, 32.68], [6.79, 9.0, 32.2], [4.76, 2.98, 30.69], [4.77, 0.57, 30.71], [6.79, 1.77, 30.72], [6.73, 9.0, 29.2], [5.46, 1.74, 28.74], [4.0, 9.0, 27.96], [6.0, 0.58, 26.68], [5.97, 7.78, 26.68], [8.05, 8.99, 26.63], [3.99, 0.8, 24.91], [6.84, 4.19, 36.55], [5.49, 6.59, 36.2], [7.5, 2.98, 34.65], [7.49, 5.39, 34.65], [5.47, 4.18, 34.65], [5.47, 6.59, 33.22], [4.11, 4.18, 32.68], [6.79, 4.18, 32.2], [4.77, 7.8, 30.71], [4.76, 5.39, 30.69], [6.79, 6.6, 30.71], [6.73, 4.19, 29.23], [5.45, 6.62, 28.73], [4.03, 4.2, 27.93], [6.12, 5.42, 26.77], [6.12, 2.96, 26.77], [8.06, 4.16, 26.72], [4.02, 7.27, 24.63], [2.8, 1.78, 36.55], [1.45, 4.18, 36.2], [3.46, 0.57, 34.65], [3.45, 2.98, 34.65], [1.43, 1.77, 34.65], [1.43, 4.18, 33.22], [0.07, 1.78, 32.68], [2.75, 1.77, 32.2], [0.72, 5.39, 30.7], [0.72, 2.99, 30.7], [2.75, 4.19, 30.68], [2.75, 1.79, 29.27], [1.37, 4.19, 28.69], [0.02, 1.78, 28.22], [1.95, 2.94, 26.74], [2.02, 0.6, 26.66], [4.0, 1.89, 26.95], [8.06, 1.52, 25.28], [2.8, 6.6, 36.55], [1.45, 9.0, 36.2], [3.46, 5.39, 34.65], [3.45, 7.8, 34.65], [1.43, 6.59, 34.65], [1.43, 9.0, 33.22], [0.07, 6.59, 32.68], [2.75, 6.59, 32.2], [0.72, 0.57, 30.68], [0.72, 7.8, 30.69], [2.76, 9.0, 30.65], [2.74, 6.59, 29.27], [1.34, 9.0, 28.66], [0.02, 6.6, 28.18], [2.05, 7.76, 26.66], [1.94, 5.44, 26.75], [3.99, 6.52, 26.95], [8.06, 6.75, 25.18]], "largest_force_eV_per_A": 0.079}, "notes_on_the_results": {"warnings": ["The joined cell has rearranged, moving an atom of Cu in LaCuOSe by 2.0 Å and an atom of Sc in ScNi₂ by 3.1 Å, and another search could end elsewhere.", "The crystals have begun to react or mix, and the values include that. These atoms have lost at least half of their shortest bonds to their own crystal, and are bonded to the other: 2 Se of LaCuOSe (from Cu to Sc) and 1 Cu of LaCuOSe (from Se to Ni)."]}, "run_times": ["structure search with the learned potential PET-MAD and D3 (152 atoms): 420 s on 16 vCPUs (AMD EPYC).", "r²SCAN+rVV10 potentials and edges of a bulk crystal in our DFT code (8 atoms): 5 s on 16 vCPUs (AMD EPYC).", "HSE06 band edges of a bulk crystal in our DFT code (8 atoms): 14 s on 16 vCPUs (Intel Xeon).", "r²SCAN+rVV10 relaxation of a slab in our DFT code, 8 runs (72 to 152 atoms): 48 to 2,991 s each on 16 vCPUs (AMD EPYC, Intel Xeon).", "r²SCAN+rVV10 single point of a slab in our DFT code, 8 runs (72 to 152 atoms): 60 to 1,042 s each on 16 vCPUs (Intel Xeon)."]}